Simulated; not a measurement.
{"series": "Adsorption of S on bare oxides", "what_changes": "the oxide", "about": "These values are gathered from the members' own records, and the series may have further members that aren't given here. A pair of members is compared in the methods that have both. The methods disagree on it if two put it in opposite orders, each by more than any stated margin, and it's otherwise too close to tell if one is within that margin. Signs are counted likewise. A percentage is null where the mean size is within the margin. Agreement between methods doesn't show that they're right.", "quantities": [{"quantity": "adsorption energy, in eV", "methods_and_checks": ["Plane-wave PAW DFT, with one adsorbate in a periodic slab's cell. A learned potential proposed the poses, r²SCAN+rVV10 relaxed the best, and the other functionals took its lowest structure, which they relaxed again on metals and left as it was elsewhere, so another form may be lower in them. Each value is for the lowest structure found in which the adsorbate stays whole, counted from the clean slab and the free adsorbate, and is negative for binding. A member that reacted in every start, or in effect in its lowest structure, is missing. Reactions weren't searched for and no barrier was calculated, so a member with no remark on a lower product may be only metastable too. Members can also differ in their cell, as each one's coverage shows, and unlike surfaces in their slab's thickness and in how fully they're ended."], "members": [{"member": "bare α-Al₂O₃(0001)", "note": "0.7 per nm²; S bonded to the surface's Al at 2.20 Å; its class is unchecked against measurements", "r²SCAN+rVV10": -1.92, "rev-vdW-DF2": -2.04, "RPBE-D3": -1.88, "HSE06-D3": -1.95, "ωB97M-V": -1.89}, {"member": "bare anatase TiO₂(101)", "note": "0.9 per nm²; S bonded to the surface's Ti at 2.33 Å; its class is unchecked against measurements", "r²SCAN+rVV10": -1.88, "rev-vdW-DF2": -1.98, "RPBE-D3": -1.67, "HSE06-D3": -1.94, "ωB97M-V": -1.65}, {"member": "bare monoclinic ZrO₂(-111)", "note": "0.8 per nm²; S bonded to the surface's Zr at 2.63 Å; its class is unchecked against measurements", "r²SCAN+rVV10": -2.73, "rev-vdW-DF2": -2.73, "RPBE-D3": -2.41, "HSE06-D3": -2.87, "ωB97M-V": -2.67}, {"member": "bare monoclinic HfO₂(-111)", "note": "0.8 per nm²; S bonded to the surface's Hf at 2.60 Å; its class is unchecked against measurements", "r²SCAN+rVV10": -2.68, "rev-vdW-DF2": -2.64, "RPBE-D3": -2.32, "HSE06-D3": -2.76, "ωB97M-V": -2.58}], "agreement": {"margin": 0.05, "all methods": {"on_each_member's_sign": {"agree": 4, "disagree": 0}, "on_each_pair's_order": {"agree": 4, "disagree": 0, "too_close_to_tell": 2}}, "rev-vdW-DF2 against r²SCAN+rVV10": {"on_each_member's_sign": {"agree": 4, "disagree": 0}, "on_each_pair's_order": {"agree": 4, "disagree": 0, "too_close_to_tell": 2}, "mean_difference": -0.045, "mean_absolute_difference_as_percent_of_the_mean_size": 2.8, "mean_absolute_difference_in_changes_between_members_as_percent_of_their_mean_size": 17.5}, "RPBE-D3 against r²SCAN+rVV10": {"on_each_member's_sign": {"agree": 4, "disagree": 0}, "on_each_pair's_order": {"agree": 4, "disagree": 0, "too_close_to_tell": 2}, "mean_difference": 0.233, "mean_absolute_difference_as_percent_of_the_mean_size": 10.1, "mean_absolute_difference_in_changes_between_members_as_percent_of_their_mean_size": 32.3}, "HSE06-D3 against r²SCAN+rVV10": {"on_each_member's_sign": {"agree": 4, "disagree": 0}, "on_each_pair's_order": {"agree": 4, "disagree": 0, "too_close_to_tell": 2}, "mean_difference": -0.0775, "mean_absolute_difference_as_percent_of_the_mean_size": 3.4, "mean_absolute_difference_in_changes_between_members_as_percent_of_their_mean_size": 10.6}, "ωB97M-V against r²SCAN+rVV10": {"on_each_member's_sign": {"agree": 4, "disagree": 0}, "on_each_pair's_order": {"agree": 4, "disagree": 0, "too_close_to_tell": 2}, "mean_difference": 0.105, "mean_absolute_difference_as_percent_of_the_mean_size": 4.6, "mean_absolute_difference_in_changes_between_members_as_percent_of_their_mean_size": 19.3}}}]}